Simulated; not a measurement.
{"material": "Fm-3m LaN(100) on Fm-3m HfO₂(110)", "family": "junctions of semiconductors and insulators", "design": {"substrate": "HfO2 Fm-3m", "film": "LaN", "fit": 1}, "method": "One abrupt interface between two stoichiometric slabs in vacuum, at 0 K, with the film strained to the substrate. Indices are on the axes of each space group's standard setting. Each crystal was relaxed beforehand in r²SCAN+rVV10 in VASP. The learned potential PET-MAD ranked its faces and endings, and with D3 chose the arrangement, and but for magnetic metals and some other magnets set the film's thinning and inner displacements and each slab's far face, which DFT holds as they are. r²SCAN+rVV10 in our DFT code (PAW, 480 eV, dipole correction) relaxed up to 6 Å on each side of the interface, and the same atoms of each slab alone, for up to three pairs of endings. The values are those of the pair with the highest work of separation less the cost of its two cuts, which is the potential's less what the bare slabs gain in DFT. Band edges are those of the unstrained bulk crystals in HSE06, plus any spin–orbit shift from r²SCAN in VASP, lined up by the atoms' potentials in each slab's middle, and followed to the interface along any field there.", "check_against_measurements": {"summary": "The valence offsets were compared with published measurements on 103 pairs, whatever face was measured, and the conduction offsets on 40, many of them derived from measured gaps. They were 0.91 and 0.93 eV off (root mean square). Half of the valence offsets were within 0.38 eV, but 19 missed by over 1 eV, and the worst by 3.9 eV. Sorted afterwards, those with a face that is said to be made neutral by a partly filled plane, or with a warning of a field, did no better than predicting no change, and those with a gap of over 6 eV were about 1.2 eV off. The work and the dipole are unchecked. About a fifth of the library was added after this comparison: most of its magnets, ordered alloys and semimetals, every crystal of over 24 atoms, and those with Pr, Nd or a noble gas.", "properties": {"valence offset": {"bar": "missed, with a mean error in a change of 0.92 eV, against a bar of 0.35 and 1.76 for predicting no change", "least_change_taken_as_resolved": "0.95 eV"}, "conduction offset": {"bar": "missed, with a mean error in a change of 0.70 eV, against a bar of 0.35 and 1.42 for predicting no change", "least_change_taken_as_resolved": "0.95 eV"}}}, "known_limit": "Our DFT code often warns that a k-mesh, which is shifted off Γ, lacks the crystal's symmetry. For 107 bulk crystals with that warning, the HSE06 gaps were within 0.1 eV of VASP's. Its effect on the slabs is untested.", "warnings": ["Nothing tests how far the two crystals would react in time, or whether this interface could be grown. Other faces, endings or oxygen contents can give very different values."], "caution": "Some of these results are doubtful; see the notes after them.", "substrate": {"formula": "HfO2", "space_group": "Fm-3m", "lattice_lengths_A": [5.038, 5.038, 5.038], "face": "(110)", "cells_in_the_ending": 1, "outer_planes_before_relaxing": "HfO₂, HfO₂ at 1.8 Å", "on_the_relaxed_bare_face": "each element's outermost atom lies at a depth of 0.0 Å for O and 0.3 Å for Hf", "hse06_gap_eV": 5.43, "r2scan_rvv10_gap_without_spin_orbit_coupling_eV": 4.29, "spin_orbit_coupling_included": true, "bare_ionisation_energy_eV": 6.61, "bare_electron_affinity_eV": 1.18}, "film": {"formula": "LaN", "space_group": "Fm-3m", "lattice_lengths_A": [5.29, 5.29, 5.29], "face": "(100)", "cells_in_the_ending": 1, "outer_planes_before_relaxing": "LaN, LaN at 2.6 Å", "on_the_relaxed_bare_face": "each element's outermost atom lies at a depth of 0.0 Å for La and 0.2 Å for N", "note": "The lattice lengths are the unstrained crystal's, and the bare levels the strained film's.", "hse06_gap_eV": 0.64, "r2scan_rvv10_gap_without_spin_orbit_coupling_eV": 0.13, "spin_orbit_coupling_included": true, "bare_ionisation_energy_eV": 3.13, "bare_electron_affinity_eV": 2.49}, "fit": "4 cells of LaN(100) on 3 of HfO₂(110), with [001] along [001], in 53.8 Å² and 171 atoms; the film is strained by +1.0% and −4.8% in the plane and +1.7% along its normal", "values": {"valence_offset_eV": 3.01, "conduction_offset_eV": -1.78, "work_of_separation_J_per_m2": 1.37, "shortest_distance_across_A": 2.08, "interface_dipole_eV": -0.46, "alignment": "straddling (type I), with the lower conduction edge in LaN and the higher valence edge in LaN"}, "standard_errors": {}, "definitions": {"valence_offset_eV": "The film's valence edge less the substrate's.", "conduction_offset_eV": "The film's conduction edge less the substrate's.", "work_of_separation_J_per_m2": "The energy to part the interface into two relaxed slabs, with the film still strained.", "shortest_distance_across_A": "The shortest distance between an atom of the substrate and one of the film.", "interface_dipole_eV": "How far joining raises the film's levels against the substrate's, from where a common vacuum level puts them."}, "search": ["the learned potential PET-MAD, with D3's dispersion, relaxed 32 placings, and has a work of separation of 1.61 J/m² for this one", "HfO₂ ends, before relaxing and in one cell of its face, in HfO₂, HfO₂ at 1.8 Å", "LaN ends, before relaxing and in one cell of its face, in LaN, LaN at 2.6 Å"], "other_endings": [], "bonding": "shortest distance across 2.08 Å (N–Hf, the film's atom first); contacts within 1.17 times their covalent radii and 0.7 Å of both atoms' shortest: N–Hf 3.7 per nm² at 2.08–2.23 Å, La–O 13.0 per nm² at 2.50–3.11 Å, La–Hf 1.9 per nm² at 3.16 Å", "structure": {"cell_A": [[0.0, 5.038, 0.0], [-10.687, 0.0, 0.0], [0.0, 0.0, 56.0]], "symbols": "Hf O O Hf O O Hf O O Hf O O Hf O O Hf O O Hf O O Hf O O Hf O O Hf O O Hf O O Hf O O Hf O O Hf O O Hf O O Hf O O Hf O O Hf O O Hf O O Hf O O Hf O O Hf O O Hf O O Hf O O Hf O O Hf O O Hf O O Hf O O Hf O O Hf O O Hf O O Hf O O Hf O O La N La N La N La N La N La N La N La N La N La N La N La N La N La N La N La N La N La N La N La N La N La N La N La N La N La N La N La N La N La N La N La N La N La N La N La N", "substrate_atoms": 99, "positions_from_the_learned_potential_A": [[-3.56, 5.03, 7.38], [-5.34, 1.21, 7.13], [-5.34, 3.82, 7.12], [-5.34, 2.52, 8.78], [-3.56, 3.76, 8.95], [-7.12, 1.26, 8.95], [-7.13, 0.0, 10.8], [-5.34, 1.26, 10.73], [-5.34, 3.78, 10.73], [-5.34, 2.52, 12.52], [-7.12, 3.78, 12.52], [-3.56, 1.26, 12.52], [-7.12, 0.0, 14.3], [-5.34, 1.26, 14.3], [-5.34, 3.78, 14.3], [-5.34, 2.52, 16.08], [-7.12, 3.78, 16.08], [-7.12, 1.26, 16.08], [-7.12, 0.0, 17.86], [-5.34, 1.26, 17.86], [-5.34, 3.78, 17.86], [-5.34, 2.52, 19.64], [-7.12, 3.78, 19.64], [-7.12, 1.26, 19.64], [-7.01, 5.0, 21.34], [-5.24, 1.28, 21.43], [-5.32, 3.82, 21.36], [-5.3, 2.56, 23.05], [-7.04, 3.85, 23.19], [-7.19, 1.39, 22.88], [-7.11, 0.24, 24.59], [-5.56, 1.7, 24.89], [-5.64, 4.37, 25.63], [-10.69, 5.03, 7.38], [-1.78, 1.21, 7.13], [-1.78, 3.82, 7.12], [-1.78, 2.52, 8.78], [-10.69, 3.76, 8.95], [-3.56, 1.26, 8.95], [-3.56, 0.0, 10.8], [-1.78, 1.26, 10.73], [-1.78, 3.78, 10.73], [-1.78, 2.52, 12.52], [-3.56, 3.78, 12.52], [-0.0, 1.26, 12.52], [-3.56, 0.0, 14.3], [-1.78, 1.26, 14.3], [-1.78, 3.78, 14.3], [-1.78, 2.52, 16.08], [-3.56, 3.78, 16.08], [-3.56, 1.26, 16.08], [-3.56, 0.0, 17.86], [-1.78, 1.26, 17.86], [-1.78, 3.78, 17.86], [-1.78, 2.52, 19.64], [-3.56, 3.78, 19.64], [-3.56, 1.26, 19.64], [-3.43, 0.1, 21.44], [-1.73, 1.18, 21.34], [-1.87, 3.72, 21.73], [-1.98, 3.06, 23.87], [-3.9, 4.12, 23.5], [-3.44, 1.55, 23.22], [-3.86, 0.49, 25.15], [-2.91, 2.25, 25.58], [-1.78, 4.72, 25.17], [-7.12, 5.03, 7.38], [-8.91, 1.21, 7.13], [-8.91, 3.82, 7.12], [-8.9, 2.52, 8.78], [-7.12, 3.76, 8.95], [-10.69, 1.26, 8.95], [-0.0, 0.0, 10.8], [-8.91, 1.26, 10.73], [-8.91, 3.78, 10.73], [-8.91, 2.52, 12.52], [0.0, 3.78, 12.52], [-7.12, 1.26, 12.52], [0.0, 0.0, 14.3], [-8.91, 1.26, 14.3], [-8.91, 3.78, 14.3], [-8.91, 2.52, 16.08], [0.0, 3.78, 16.08], [0.0, 1.26, 16.08], [0.0, 0.0, 17.86], [-8.91, 1.26, 17.86], [-8.91, 3.78, 17.86], [-8.91, 2.52, 19.64], [0.0, 3.78, 19.64], [0.0, 1.26, 19.64], [-0.06, 0.0, 21.35], [-9.42, 1.57, 21.69], [-8.83, 3.99, 21.4], [-9.03, 2.79, 23.3], [-10.54, 4.32, 23.3], [-0.26, 2.0, 24.14], [-10.32, 0.33, 25.15], [-8.63, 1.55, 24.99], [-8.73, 4.05, 25.14], [-9.63, 2.92, 48.88], [-9.63, 0.4, 48.76], [-9.63, 0.4, 46.3], [-9.64, 2.92, 46.39], [-9.63, 2.92, 43.68], [-9.63, 0.4, 43.68], [-9.63, 0.4, 40.99], [-9.63, 2.92, 40.99], [-9.63, 2.92, 38.3], [-9.63, 0.4, 38.3], [-9.63, 0.4, 35.61], [-9.63, 2.92, 35.61], [-9.63, 2.92, 32.92], [-9.63, 0.4, 32.92], [-9.72, 0.39, 30.31], [-9.53, 2.93, 30.42], [-9.59, 2.91, 27.45], [-9.99, 0.42, 27.23], [-4.29, 2.92, 48.88], [-4.29, 0.4, 48.76], [-4.28, 0.4, 46.3], [-4.3, 2.92, 46.39], [-4.29, 2.92, 43.68], [-4.29, 0.4, 43.68], [-4.29, 0.4, 40.99], [-4.29, 2.92, 40.99], [-4.29, 2.92, 38.3], [-4.29, 0.4, 38.3], [-4.29, 0.4, 35.61], [-4.29, 2.92, 35.61], [-4.29, 2.92, 32.92], [-4.29, 0.4, 32.92], [-4.28, 0.41, 30.26], [-4.3, 2.93, 30.36], [-4.52, 2.94, 27.34], [-4.15, 0.45, 27.54], [-1.62, 0.4, 48.88], [-1.61, 2.92, 48.76], [-1.61, 2.92, 46.3], [-1.63, 0.4, 46.39], [-1.62, 0.4, 43.68], [-1.62, 2.92, 43.68], [-1.62, 2.92, 40.99], [-1.62, 0.4, 40.99], [-1.62, 0.4, 38.3], [-1.62, 2.92, 38.3], [-1.62, 2.92, 35.61], [-1.62, 0.4, 35.61], [-1.62, 0.4, 32.92], [-1.62, 2.92, 32.92], [-1.66, 2.93, 30.3], [-1.58, 0.42, 30.38], [-1.68, 0.45, 27.75], [-1.2, 2.96, 28.03], [-6.96, 0.4, 48.88], [-6.96, 2.92, 48.76], [-6.96, 2.92, 46.3], [-6.97, 0.4, 46.39], [-6.96, 0.4, 43.68], [-6.96, 2.92, 43.68], [-6.96, 2.92, 40.99], [-6.96, 0.4, 40.99], [-6.96, 0.4, 38.3], [-6.96, 2.92, 38.3], [-6.96, 2.92, 35.61], [-6.96, 0.4, 35.61], [-6.96, 0.4, 32.92], [-6.96, 2.92, 32.92], [-6.98, 2.9, 30.33], [-6.92, 0.37, 30.17], [-6.92, 0.38, 27.76], [-6.97, 2.76, 27.95]], "relaxed_positions_A": [[-3.56, 5.03, 7.38], [-5.34, 1.21, 7.13], [-5.34, 3.82, 7.12], [-5.34, 2.52, 8.78], [-3.56, 3.76, 8.95], [-7.12, 1.26, 8.95], [-7.13, 0.0, 10.8], [-5.34, 1.26, 10.73], [-5.34, 3.78, 10.73], [-5.34, 2.52, 12.52], [-7.12, 3.78, 12.52], [-3.56, 1.26, 12.52], [-7.12, 0.0, 14.3], [-5.34, 1.26, 14.3], [-5.34, 3.78, 14.3], [-5.34, 2.52, 16.08], [-7.12, 3.78, 16.08], [-7.12, 1.26, 16.08], [-7.12, 0.0, 17.86], [-5.34, 1.26, 17.86], [-5.34, 3.78, 17.86], [-5.34, 2.52, 19.64], [-7.12, 3.78, 19.64], [-7.12, 1.26, 19.64], [-7.0, 4.99, 21.36], [-5.25, 1.28, 21.42], [-5.32, 3.81, 21.35], [-5.29, 2.56, 23.07], [-7.05, 3.85, 23.18], [-7.19, 1.39, 22.88], [-7.11, 0.22, 24.6], [-5.56, 1.66, 24.87], [-5.65, 4.31, 25.58], [-10.69, 5.03, 7.38], [-1.78, 1.21, 7.13], [-1.78, 3.82, 7.12], [-1.78, 2.52, 8.78], [-10.69, 3.76, 8.95], [-3.56, 1.26, 8.95], [-3.56, 0.0, 10.8], [-1.78, 1.26, 10.73], [-1.78, 3.78, 10.73], [-1.78, 2.52, 12.52], [-3.56, 3.78, 12.52], [0.0, 1.26, 12.52], [-3.56, 0.0, 14.3], [-1.78, 1.26, 14.3], [-1.78, 3.78, 14.3], [-1.78, 2.52, 16.08], [-3.56, 3.78, 16.08], [-3.56, 1.26, 16.08], [-3.56, 0.0, 17.86], [-1.78, 1.26, 17.86], [-1.78, 3.78, 17.86], [-1.78, 2.52, 19.64], [-3.56, 3.78, 19.64], [-3.56, 1.26, 19.64], [-3.42, 0.12, 21.51], [-1.72, 1.19, 21.32], [-1.86, 3.74, 21.72], [-2.0, 3.05, 23.9], [-3.9, 4.14, 23.48], [-3.43, 1.57, 23.17], [-3.86, 0.46, 25.22], [-2.95, 2.28, 25.54], [-1.78, 4.74, 25.17], [-7.12, 5.03, 7.38], [-8.91, 1.21, 7.13], [-8.91, 3.82, 7.12], [-8.9, 2.52, 8.78], [-7.12, 3.76, 8.95], [-10.69, 1.26, 8.95], [-0.0, 0.0, 10.8], [-8.91, 1.26, 10.73], [-8.91, 3.78, 10.73], [-8.91, 2.52, 12.52], [0.0, 3.78, 12.52], [-7.12, 1.26, 12.52], [0.0, 0.0, 14.3], [-8.91, 1.26, 14.3], [-8.91, 3.78, 14.3], [-8.91, 2.52, 16.08], [0.0, 3.78, 16.08], [0.0, 1.26, 16.08], [0.0, 0.0, 17.86], [-8.91, 1.26, 17.86], [-8.91, 3.78, 17.86], [-8.91, 2.52, 19.64], [0.0, 3.78, 19.64], [0.0, 1.26, 19.64], [-0.06, -0.0, 21.37], [-9.43, 1.61, 21.67], [-8.83, 4.01, 21.36], [-9.03, 2.79, 23.33], [-10.49, 4.35, 23.3], [-0.27, 2.02, 24.14], [-10.32, 0.33, 25.17], [-8.64, 1.54, 24.96], [-8.74, 4.05, 25.16], [-9.71, 2.88, 49.06], [-9.71, 0.36, 48.94], [-9.71, 0.36, 46.48], [-9.72, 2.88, 46.57], [-9.71, 2.88, 43.86], [-9.71, 0.36, 43.86], [-9.71, 0.36, 41.17], [-9.71, 2.88, 41.17], [-9.71, 2.88, 38.48], [-9.71, 0.36, 38.48], [-9.71, 0.36, 35.79], [-9.71, 2.88, 35.79], [-9.71, 2.88, 33.1], [-9.71, 0.36, 33.1], [-9.81, 0.36, 30.45], [-9.54, 2.9, 30.49], [-9.66, 2.9, 27.58], [-10.03, 0.42, 27.23], [-4.37, 2.88, 49.06], [-4.37, 0.36, 48.94], [-4.36, 0.36, 46.48], [-4.38, 2.88, 46.57], [-4.37, 2.88, 43.86], [-4.37, 0.36, 43.86], [-4.37, 0.36, 41.17], [-4.37, 2.88, 41.17], [-4.37, 2.88, 38.48], [-4.37, 0.36, 38.48], [-4.37, 0.36, 35.79], [-4.37, 2.88, 35.79], [-4.37, 2.88, 33.1], [-4.37, 0.36, 33.1], [-4.39, 0.37, 30.33], [-4.32, 2.92, 30.51], [-4.59, 2.91, 27.35], [-4.13, 0.43, 27.44], [-1.7, 0.36, 49.06], [-1.7, 2.88, 48.94], [-1.69, 2.88, 46.48], [-1.71, 0.36, 46.57], [-1.7, 0.36, 43.86], [-1.7, 2.88, 43.86], [-1.7, 2.88, 41.17], [-1.7, 0.36, 41.17], [-1.7, 0.36, 38.48], [-1.7, 2.88, 38.48], [-1.7, 2.88, 35.79], [-1.7, 0.36, 35.79], [-1.7, 0.36, 33.1], [-1.7, 2.88, 33.1], [-1.75, 2.9, 30.42], [-1.57, 0.38, 30.48], [-1.69, 0.41, 27.82], [-1.22, 2.91, 28.12], [-7.04, 0.36, 49.06], [-7.04, 2.88, 48.94], [-7.04, 2.88, 46.48], [-7.05, 0.36, 46.57], [-7.04, 0.36, 43.86], [-7.04, 2.88, 43.86], [-7.04, 2.88, 41.17], [-7.04, 0.36, 41.17], [-7.04, 0.36, 38.48], [-7.04, 2.88, 38.48], [-7.04, 2.88, 35.79], [-7.04, 0.36, 35.79], [-7.04, 0.36, 33.1], [-7.04, 2.88, 33.1], [-7.05, 2.85, 30.4], [-6.91, 0.3, 30.09], [-7.05, 0.35, 27.75], [-6.92, 2.67, 28.0]], "largest_force_eV_per_A": 0.079}, "notes_on_the_results": {"warnings": ["The joined cell has rearranged, moving an atom of O in HfO₂ by 1.6 Å, and another search could end elsewhere."]}, "run_times": ["structure search with the learned potential PET-MAD and D3 (171 atoms): 596 s on 16 vCPUs (AMD EPYC).", "r²SCAN+rVV10 potentials and edges of a bulk crystal in our DFT code, 2 runs (2 to 3 atoms): 3 to 7 s each on 16 vCPUs (AMD EPYC, Intel Xeon).", "HSE06 band edges of a bulk crystal in our DFT code, 2 runs (2 to 3 atoms): 4 to 8 s each on 16 vCPUs (AMD EPYC, Intel Xeon).", "r²SCAN+rVV10 relaxation of a slab in our DFT code, 3 runs (72 to 171 atoms): 126 to 2,134 s each on 16 vCPUs (Intel Xeon).", "r²SCAN+rVV10 single point of a slab in our DFT code, 3 runs (72 to 171 atoms): 113 to 257 s each on 16 vCPUs (Intel Xeon)."]}